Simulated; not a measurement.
{"material": "amorphous Ge₂₆S₃₇Se₃₇", "family": "chalcogenide glasses", "design": {"Ge": 26, "As": 0, "Sb": 0, "Si": 0, "Ga": 0, "chalcogens": {"Se": 50, "S": 50}}, "nominal_atomic_percent": {"Ge": 26, "S": 37.0, "Se": 37.0}, "method": "One small cell of this glass, which a learned potential quenched from the melt. r²SCAN-D3 in the DFT code relaxed the atoms without spin, in a cell whose volume the potential had set, and HSE06 was run on the result. A gap lies between a cell's highest filled and lowest empty levels at Γ. The gap without tail states leaves about four orbitals per hundred atoms out of each band. The formation energy is from the elements' crystals, with no correction. The quench is many orders of magnitude faster than any real melt's, and the glass has no hydrogen or pores, so a deposited film may be denser or lighter. This composition may crystallise or unmix when it is really melted. In tests r²SCAN-D3 lowered the potential's resting cells by 20 to 75 meV/atom, so the potential's structures are approximate.", "check_against_measurements": "None of these values has been checked against measurements.", "atoms_in_the_cell": {"Ge": 21, "S": 30, "Se": 30}, "shows_crystalline_order": false, "formation_energy_ev_per_atom": -0.174, "r2scan_gap_ev": 0.834, "r2scan_gap_without_tail_states_ev": 1.945, "hse06_gap_ev": 1.428, "hse06_gap_without_tail_states_ev": 2.585, "relaxation": {"converged": true, "steps": 42, "energy_change_ev": -1.675, "largest_force_left_ev_per_angstrom": 0.049}, "structure_from_the_learned_potential": {"cubic_cell_side_angstrom": 13.736, "positions_angstrom": {"Ge": [[8.553, 8.348, 11.142], [10.741, 9.411, 9.429], [11.484, 8.618, 4.193], [10.92, 6.678, 1.396], [0.04, 8.014, 9.366], [0.93, 7.426, 3.006], [13.338, 11.503, 9.481], [12.396, 4.965, 8.608], [2.921, 2.41, 9.01], [0.734, 12.815, 0.469], [2.202, 3.987, 2.067], [9.366, 2.341, 7.474], [13.077, 10.309, 1.497], [2.118, 13.482, 11.004], [4.937, 4.786, 0.993], [3.821, 7.657, 4.966], [2.161, 13.117, 7.546], [8.254, 0.859, 4.397], [7.028, 2.014, 1.567], [1.966, 5.739, 7.607], [8.0, 6.409, 0.209]], "S": [[10.735, 6.608, 3.74], [8.358, 2.829, 9.436], [12.091, 2.996, 9.637], [3.24, 5.642, 5.777], [0.016, 4.944, 6.842], [4.934, 1.663, 8.322], [0.121, 8.253, 1.042], [13.676, 13.446, 10.544], [0.91, 11.64, 2.386], [3.21, 9.504, 6.123], [2.664, 1.891, 11.161], [5.974, 6.75, 1.142], [2.798, 4.615, 9.34], [1.994, 7.845, 8.341], [1.393, 1.506, 7.651], [1.887, 1.72, 2.118], [0.409, 1.305, 0.751], [12.168, 8.555, 7.92], [8.242, 0.609, 6.605], [4.236, 4.162, 3.018], [8.619, 8.869, 8.969], [0.349, 9.783, 10.723], [8.967, 1.122, 0.82], [6.61, 9.744, 5.751], [10.744, 8.647, 11.53], [9.162, 8.168, 0.881], [11.097, 11.601, 9.373], [6.276, 3.347, 13.669], [3.132, 7.784, 2.838], [13.145, 6.131, 10.37]], "Se": [[9.422, 4.729, 1.04], [3.078, 11.061, 4.612], [11.039, 10.338, 2.642], [6.223, 7.736, 4.908], [5.42, 0.339, 2.006], [10.286, 5.755, 7.799], [3.428, 12.378, 9.398], [8.698, 1.431, 12.382], [8.414, 10.348, 4.622], [11.617, 13.551, 5.364], [13.732, 0.194, 4.731], [7.341, 13.33, 11.8], [5.634, 3.399, 7.195], [8.614, 11.55, 12.604], [7.067, 9.841, 12.251], [12.613, 11.632, 13.318], [0.365, 5.081, 3.112], [6.964, 4.445, 8.841], [6.806, 12.879, 3.507], [7.806, 6.148, 11.576], [2.759, 12.458, 13.037], [10.122, 9.424, 5.981], [9.648, 4.229, 6.077], [11.61, 1.625, 7.958], [7.539, 2.984, 3.665], [0.028, 8.587, 4.88], [0.406, 11.542, 7.254], [3.74, 13.031, 5.74], [10.388, 0.441, 3.435], [2.8, 4.823, 13.674]]}}, "structure_relaxed_by_dft": {"cubic_cell_side_angstrom": 13.736, "positions_angstrom": {"Ge": [[8.321, 8.928, 11.148], [10.763, 9.745, 9.596], [10.959, 8.482, 3.928], [10.647, 6.791, 0.855], [13.718, 8.055, 9.683], [0.528, 7.558, 2.848], [13.648, 11.576, 9.672], [12.356, 4.986, 9.206], [3.514, 2.273, 8.914], [0.598, 13.105, 0.53], [1.854, 4.224, 1.898], [9.857, 2.499, 7.518], [12.792, 10.441, 1.419], [2.48, 13.631, 11.232], [4.669, 4.694, 1.007], [3.275, 7.227, 5.117], [2.805, 12.817, 7.861], [8.741, 1.241, 4.356], [6.957, 1.963, 1.553], [1.913, 5.382, 7.994], [7.707, 6.474, 13.563]], "S": [[10.338, 6.527, 3.281], [8.27, 3.61, 8.644], [11.246, 3.48, 10.441], [1.872, 5.594, 5.758], [0.39, 3.854, 8.452], [5.515, 1.435, 8.276], [0.121, 8.587, 0.862], [0.308, 13.518, 10.726], [0.765, 11.747, 2.432], [2.882, 9.027, 6.38], [3.078, 2.026, 11.103], [5.878, 6.509, 1.178], [3.822, 4.476, 8.713], [1.987, 7.409, 8.952], [2.018, 1.178, 7.659], [1.506, 2.017, 2.257], [13.607, 1.381, 1.147], [12.204, 8.692, 8.181], [8.919, 0.718, 6.527], [3.801, 4.234, 3.038], [8.659, 9.476, 8.97], [0.454, 9.806, 10.983], [8.707, 1.051, 0.458], [6.514, 7.964, 6.351], [10.522, 9.03, 11.692], [8.747, 8.23, 0.593], [11.447, 11.874, 9.453], [5.681, 2.965, 0.037], [2.732, 7.799, 3.006], [12.838, 6.401, 10.874]], "Se": [[9.239, 4.778, 0.195], [3.35, 10.695, 4.966], [10.694, 10.308, 2.35], [5.582, 6.55, 4.933], [5.745, 0.198, 2.61], [11.131, 5.858, 7.354], [3.839, 12.245, 9.924], [8.693, 1.922, 12.193], [7.539, 9.567, 5.224], [11.727, 13.274, 4.8], [0.167, 13.01, 4.344], [7.612, 0.266, 10.877], [5.722, 2.431, 6.352], [8.855, 12.17, 11.652], [7.169, 10.669, 12.286], [12.542, 11.911, 13.317], [13.613, 5.26, 2.696], [7.071, 4.356, 6.998], [7.765, 13.02, 3.366], [7.195, 6.862, 11.242], [2.816, 12.951, 13.493], [9.794, 9.358, 5.825], [11.066, 3.889, 6.02], [11.351, 1.656, 9.183], [7.758, 3.207, 3.47], [13.242, 8.658, 4.657], [0.861, 11.492, 7.504], [4.54, 12.15, 6.343], [10.992, 1.487, 3.617], [2.621, 4.972, 13.545]]}}, "run_times": ["a learned potential's quench at 0.5 K/ps in LAMMPS, 4 melts to a run, 4 runs (400 atoms): 4,132 to 4,246 s each on 4 vCPUs (Intel Xeon).", "a learned potential's quench of 6 small cells in LAMMPS (81 atoms): 238 s on 4 vCPUs (AMD EPYC).", "r²SCAN-D3 relaxation, 6 runs (81 atoms): 104 to 947 s each on 16 vCPUs (AMD EPYC, Intel Xeon).", "r²SCAN-D3 single point, 6 runs (81 atoms): 8 to 13 s each on 16 vCPUs (AMD EPYC, Intel Xeon).", "HSE06 single point, 6 runs (81 atoms): 24 to 53 s each on 16 vCPUs (AMD EPYC, Intel Xeon)."]}